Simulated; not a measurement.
{"material": "Fm-3m PtIn₂(110) on Pbca ZnAs(010)", "family": "metals on semiconductors and insulators", "design": {"substrate": "ZnAs", "film": "PtIn2", "fit": 1}, "method": "One abrupt interface between two stoichiometric slabs in vacuum, at 0 K, with the film strained to the substrate. Indices are on the axes of each space group's standard setting. Each crystal was relaxed beforehand in r²SCAN+rVV10 in VASP. The learned potential PET-MAD ranked its faces and endings, and with D3 chose the arrangement, and but for magnetic metals and some other magnets set the film's thinning and inner displacements and each slab's far face, which DFT holds as they are. r²SCAN+rVV10 in our DFT code (PAW, 480 eV, dipole correction) relaxed up to 6 Å on each side of the interface, and the same atoms of each slab alone, for up to three pairs of endings. The values are those of the pair with the highest work of separation less the cost of its two cuts, which is the potential's less what the bare slabs gain in DFT. Band edges are those of the unstrained bulk crystals in HSE06, plus any spin–orbit shift, lined up by the atoms' potentials in each slab's middle, and followed to the interface along any field there. The spin–orbit shifts of ZnAs are from r²SCAN in VASP.", "check_against_measurements": {"summary": "The barriers were compared with published measurements on 249 pairs, whatever face was measured and with a pair's two barriers related by its measured gap, and were 0.45 eV off for electrons and 0.53 for holes (root mean square), with the largest misses on wide gaps. Their differences between two substrates under one metal beat predicting none, though for electrons only narrowly without the gaps of over 5 eV, but those between two metals on one substrate didn't: they were 0.44 eV off against 0.38, though 70% of those measured at 0.2 eV or more had the right sign. The works were compared with those of 62 pairs, mostly from liquid drops on ceramics or glass and then raised by 28% (the median by which the solid metals' calculated surface energies exceed their liquids' measured surface tensions), and were 0.76 J/m² too high on average, most of all on nitrides, SiC and diamond, and their differences were worse than predicting none (1.04 against 0.54 J/m²). The dipole is unchecked. Where two metals' barriers were calculated to differ by 0.65 eV or more, the measured difference was typically a third of that, so a ranking of metals is the calculation's, and may not hold in real contacts. The 25 electron barriers that were calculated at 0.6 eV or less, with 1.5 eV or more for holes, were 0.5 eV too low on average. About a fifth of the library was added after this comparison: most of its magnets, ordered alloys and semimetals, every crystal of over 24 atoms, and those with Pr, Nd or a noble gas. Eleven electron barriers with those metals, seven of them Cr's, were then 0.77 eV off, or 0.43 without Cr on BN, which was 2.2 eV too low. Three more were stopped unfinished.", "properties": {"electron barrier": {"bar": "missed, with an error in a change of substrate of 0.63 eV, against a bar of 0.40 and 1.31 for predicting no change", "least_change_taken_as_resolved": "0.65 eV"}, "hole barrier": {"bar": "missed, with an error in a change of substrate of 0.80 eV, against a bar of 0.40 and 1.71 for predicting no change", "least_change_taken_as_resolved": "0.8 eV"}}, "failed": {"a barrier's change between two metals on one substrate": "an error of 0.44 eV, against a bar of 0.40 and 0.38 for predicting no change", "work of separation": "an error in a change of 1.04 J/m², against a bar of 0.45 and 0.54 for predicting no change"}}, "known_limit": "Against measurements of liquid metals on crystals with a gap, this method's works of separation did worse than predicting no change. They are those of ideal, clean faces, and can be many times the measured ones, above all on diamond, SiC and nitrides.", "warnings": ["Nothing tests how far the two crystals would react in time, or whether this interface could be grown. Other faces, endings or oxygen contents can give very different values."], "caution": "Some of these results are doubtful; see the notes after them.", "substrate": {"formula": "ZnAs", "space_group": "Pbca", "lattice_lengths_A": [5.661, 7.215, 7.531], "face": "(010)", "cells_in_the_ending": 1, "outer_planes_before_relaxing": "Zn₂, As₂ at 0.3 Å, As₂ at 1.4 Å, Zn₂ at 1.7 Å", "on_the_relaxed_bare_face": "each element's outermost atom lies at a depth of 0.0 Å for As and 0.7 Å for Zn", "hse06_gap_eV": 0.91, "r2scan_rvv10_gap_without_spin_orbit_coupling_eV": 0.78, "spin_orbit_coupling_included": true, "bare_ionisation_energy_eV": 4.87, "bare_electron_affinity_eV": 3.96}, "film": {"formula": "PtIn2", "space_group": "Fm-3m", "lattice_lengths_A": [6.387, 6.387, 6.387], "face": "(110)", "cells_in_the_ending": 1, "outer_planes_before_relaxing": "PtIn₂, PtIn₂ at 2.3 Å", "on_the_relaxed_bare_face": "each element's outermost atom lies at a depth of 0.0 Å for In and 0.2 Å for Pt", "note": "The lattice lengths are the unstrained crystal's, and the bare levels the strained film's.", "bare_work_function_eV": 4.49}, "fit": "3 cells of PtIn₂(110) on 2 of ZnAs(010), with [1-1-2] along [001], in 85.3 Å² and 166 atoms; the film is strained by +2.4% and −3.7% in the plane and +1.0% along its normal", "values": {"electron_barrier_eV": 0.7, "hole_barrier_eV": 0.21, "work_of_separation_J_per_m2": 1.39, "shortest_distance_across_A": 2.51, "interface_dipole_eV": -0.17}, "standard_errors": {}, "definitions": {"electron_barrier_eV": "The substrate's conduction edge less the Fermi level.", "hole_barrier_eV": "The Fermi level less the substrate's valence edge.", "work_of_separation_J_per_m2": "The energy to part the interface into two relaxed slabs, with the film still strained.", "shortest_distance_across_A": "The shortest distance between an atom of the substrate and one of the film.", "interface_dipole_eV": "How far joining raises the film's levels against the substrate's, from where a common vacuum level puts them."}, "search": ["the learned potential PET-MAD, with D3's dispersion, relaxed 32 placings, and has a work of separation of 1.51 J/m² for this one", "ZnAs ends, before relaxing and in one cell of its face, in Zn₂, As₂ at 0.3 Å, As₂ at 1.4 Å, Zn₂ at 1.7 Å", "PtIn₂ ends, before relaxing and in one cell of its face, in PtIn₂, PtIn₂ at 2.3 Å"], "other_endings": [], "bonding": "shortest distance across 2.51 Å (Pt–Zn, the film's atom first); contacts within 1.17 times their covalent radii and 0.7 Å of both atoms' shortest: Pt–Zn 3.5 per nm² at 2.51–2.61 Å, Pt–As 2.3 per nm² at 2.63–2.81 Å, In–Zn 4.7 per nm² at 2.66–3.09 Å, In–As 3.5 per nm² at 2.68–2.89 Å", "structure": {"cell_A": [[0.0, 7.531, 0.0], [-11.322, 0.0, 0.0], [0.0, 0.0, 50.4]], "symbols": "Zn Zn As As As As Zn Zn Zn Zn As As As As Zn Zn Zn Zn As As As As Zn Zn Zn Zn As As As As Zn Zn Zn Zn As As As As Zn Zn Zn Zn As As As As Zn Zn Zn Zn As As As As Zn Zn Zn Zn As As As As Zn Zn Zn Zn As As As As Zn Zn Zn Zn As As As As Zn Zn Zn Zn As As As As Zn Zn Zn Zn As As As As Zn Zn Zn Zn As As As As Zn Zn Zn Zn As As As As Zn Zn Pt In In Pt In In Pt In In Pt In In Pt In In Pt In In Pt In In Pt In In Pt In In Pt In In Pt In In Pt In In Pt In In Pt In In Pt In In Pt In In Pt In In Pt In In", "substrate_atoms": 112, "positions_from_the_learned_potential_A": [[-5.25, 6.59, 7.51], [-2.42, 4.71, 7.52], [-3.63, 0.74, 6.83], [-0.8, 3.02, 6.83], [-2.04, 6.97, 8.17], [-4.87, 4.32, 8.17], [-0.06, 1.32, 8.46], [-2.89, 2.43, 8.46], [-3.01, 6.54, 10.4], [-0.18, 4.75, 10.39], [-4.87, 0.77, 10.7], [-2.04, 3.0, 10.7], [-0.78, 6.77, 11.75], [-3.61, 4.53, 11.75], [-2.61, 1.0, 12.05], [-5.44, 2.76, 12.05], [-5.44, 6.53, 13.98], [-2.61, 4.77, 13.98], [-3.61, 0.76, 14.29], [-0.78, 3.0, 14.29], [-2.05, 6.77, 15.35], [-4.88, 4.53, 15.35], [-0.22, 1.0, 15.66], [-3.05, 2.76, 15.66], [-3.05, 6.53, 17.59], [-0.22, 4.77, 17.59], [-4.88, 0.76, 17.89], [-2.05, 3.0, 17.89], [-0.78, 6.77, 18.96], [-3.61, 4.53, 18.96], [-2.61, 1.0, 19.26], [-5.44, 2.76, 19.26], [-5.44, 6.53, 21.2], [-2.61, 4.77, 21.2], [-3.61, 0.76, 21.5], [-0.78, 3.0, 21.5], [-2.05, 6.77, 22.57], [-4.88, 4.53, 22.57], [-0.22, 1.0, 22.87], [-3.05, 2.76, 22.87], [-3.05, 6.53, 24.81], [-0.22, 4.77, 24.81], [-4.88, 0.76, 25.11], [-2.05, 3.0, 25.11], [-0.79, 6.76, 26.14], [-3.61, 4.53, 26.16], [-2.59, 0.99, 26.44], [-5.45, 2.77, 26.45], [-5.5, 6.69, 28.37], [-2.67, 4.68, 28.44], [-3.56, 0.67, 28.65], [-0.85, 2.99, 28.69], [-2.0, 6.71, 29.85], [-4.92, 4.62, 29.61], [-0.19, 1.07, 30.0], [-3.42, 2.67, 30.01], [-10.91, 6.59, 7.51], [-8.08, 4.71, 7.52], [-9.29, 0.74, 6.83], [-6.46, 3.02, 6.83], [-7.71, 6.97, 8.17], [-10.53, 4.32, 8.17], [-5.72, 1.32, 8.46], [-8.55, 2.43, 8.46], [-8.67, 6.54, 10.4], [-5.85, 4.75, 10.39], [-10.53, 0.77, 10.7], [-7.7, 3.0, 10.7], [-6.44, 6.77, 11.75], [-9.27, 4.53, 11.75], [-8.27, 1.0, 12.05], [-11.1, 2.76, 12.05], [-11.1, 6.53, 13.98], [-8.27, 4.77, 13.98], [-9.27, 0.76, 14.29], [-6.44, 3.0, 14.29], [-7.71, 6.77, 15.35], [-10.54, 4.53, 15.35], [-5.88, 1.0, 15.66], [-8.71, 2.76, 15.66], [-8.71, 6.53, 17.59], [-5.88, 4.77, 17.59], [-10.54, 0.76, 17.89], [-7.71, 3.0, 17.89], [-6.44, 6.77, 18.96], [-9.27, 4.53, 18.96], [-8.27, 1.0, 19.26], [-11.1, 2.76, 19.26], [-11.1, 6.53, 21.2], [-8.27, 4.77, 21.2], [-9.27, 0.76, 21.5], [-6.44, 3.0, 21.5], [-7.71, 6.77, 22.57], [-10.54, 4.53, 22.57], [-5.88, 1.0, 22.87], [-8.71, 2.76, 22.87], [-8.71, 6.53, 24.81], [-5.88, 4.77, 24.81], [-10.54, 0.76, 25.11], [-7.71, 3.0, 25.11], [-6.47, 6.79, 26.15], [-9.28, 4.53, 26.15], [-8.31, 1.0, 26.48], [-11.12, 2.76, 26.47], [-11.14, 6.5, 28.36], [-8.24, 4.78, 28.36], [-9.26, 0.62, 28.77], [-6.47, 2.99, 28.67], [-7.63, 6.67, 29.95], [-10.52, 4.47, 29.66], [-5.89, 1.12, 30.31], [-8.76, 2.72, 29.99], [-4.63, 6.33, 43.44], [-1.87, 6.34, 43.57], [-3.61, 3.8, 43.57], [-4.63, 2.56, 41.28], [-5.62, 5.1, 41.25], [-3.64, 0.03, 41.25], [-4.63, 6.33, 38.99], [-1.84, 6.36, 38.99], [-3.65, 3.78, 38.99], [-4.62, 2.56, 36.76], [-5.61, 5.11, 36.71], [-3.66, 0.0, 36.7], [-4.63, 6.29, 34.41], [-1.83, 6.36, 34.47], [-3.64, 3.74, 34.46], [-4.63, 2.33, 32.27], [-5.55, 4.97, 32.19], [-3.62, 7.37, 32.11], [-8.4, 1.31, 43.44], [-5.65, 1.32, 43.57], [-7.39, 6.31, 43.57], [-8.41, 5.07, 41.28], [-9.39, 0.08, 41.25], [-7.42, 2.54, 41.25], [-8.4, 1.31, 38.99], [-5.61, 1.34, 38.99], [-7.43, 6.29, 38.99], [-8.4, 5.08, 36.72], [-9.4, 0.08, 36.74], [-7.43, 2.55, 36.75], [-8.45, 1.34, 34.51], [-5.65, 1.3, 34.55], [-7.42, 6.35, 34.47], [-8.29, 5.34, 32.1], [-9.43, 0.3, 32.14], [-7.42, 2.64, 32.31], [-0.85, 3.82, 43.44], [-9.42, 3.83, 43.57], [-11.16, 1.29, 43.57], [-0.86, 0.05, 41.28], [-1.84, 2.59, 41.25], [-11.19, 5.05, 41.25], [-0.86, 3.82, 38.99], [-9.38, 3.85, 38.99], [-11.2, 1.27, 38.99], [-0.87, 0.04, 36.75], [-1.82, 2.61, 36.7], [-11.19, 5.03, 36.7], [-0.81, 3.83, 34.42], [-9.33, 3.94, 34.37], [-11.22, 1.27, 34.49], [-0.85, 0.05, 32.2], [-1.84, 2.57, 32.27], [-11.12, 5.07, 32.19]], "relaxed_positions_A": [[-5.25, 6.59, 7.51], [-2.42, 4.71, 7.52], [-3.63, 0.74, 6.83], [-0.8, 3.02, 6.83], [-2.04, 6.97, 8.17], [-4.87, 4.32, 8.17], [-0.06, 1.32, 8.46], [-2.89, 2.43, 8.46], [-3.01, 6.54, 10.4], [-0.18, 4.75, 10.39], [-4.87, 0.77, 10.7], [-2.04, 3.0, 10.7], [-0.78, 6.77, 11.75], [-3.61, 4.53, 11.75], [-2.61, 1.0, 12.05], [-5.44, 2.76, 12.05], [-5.44, 6.53, 13.98], [-2.61, 4.77, 13.98], [-3.61, 0.76, 14.29], [-0.78, 3.0, 14.29], [-2.05, 6.77, 15.35], [-4.88, 4.53, 15.35], [-0.22, 1.0, 15.66], [-3.05, 2.76, 15.66], [-3.05, 6.53, 17.59], [-0.22, 4.77, 17.59], [-4.88, 0.76, 17.89], [-2.05, 3.0, 17.89], [-0.78, 6.77, 18.96], [-3.61, 4.53, 18.96], [-2.61, 1.0, 19.26], [-5.44, 2.76, 19.26], [-5.44, 6.53, 21.2], [-2.61, 4.77, 21.2], [-3.61, 0.76, 21.5], [-0.78, 3.0, 21.5], [-2.05, 6.77, 22.57], [-4.88, 4.53, 22.57], [-0.22, 1.0, 22.87], [-3.05, 2.76, 22.87], [-3.05, 6.53, 24.81], [-0.22, 4.77, 24.81], [-4.88, 0.76, 25.11], [-2.05, 3.0, 25.11], [-0.78, 6.76, 26.15], [-3.6, 4.53, 26.17], [-2.59, 0.99, 26.45], [-5.45, 2.77, 26.46], [-5.53, 6.7, 28.42], [-2.67, 4.67, 28.47], [-3.57, 0.66, 28.65], [-0.86, 2.97, 28.7], [-2.0, 6.72, 29.84], [-4.92, 4.61, 29.61], [-0.13, 1.09, 30.08], [-3.42, 2.65, 30.05], [-10.91, 6.59, 7.51], [-8.08, 4.71, 7.52], [-9.29, 0.74, 6.83], [-6.46, 3.02, 6.83], [-7.71, 6.97, 8.17], [-10.53, 4.32, 8.17], [-5.72, 1.32, 8.46], [-8.55, 2.43, 8.46], [-8.67, 6.54, 10.4], [-5.85, 4.75, 10.39], [-10.53, 0.77, 10.7], [-7.7, 3.0, 10.7], [-6.44, 6.77, 11.75], [-9.27, 4.53, 11.75], [-8.27, 1.0, 12.05], [-11.1, 2.76, 12.05], [-11.1, 6.53, 13.98], [-8.27, 4.77, 13.98], [-9.27, 0.76, 14.29], [-6.44, 3.0, 14.29], [-7.71, 6.77, 15.35], [-10.54, 4.53, 15.35], [-5.88, 1.0, 15.66], [-8.71, 2.76, 15.66], [-8.71, 6.53, 17.59], [-5.88, 4.77, 17.59], [-10.54, 0.76, 17.89], [-7.71, 3.0, 17.89], [-6.44, 6.77, 18.96], [-9.27, 4.53, 18.96], [-8.27, 1.0, 19.26], [-11.1, 2.76, 19.26], [-11.1, 6.53, 21.2], [-8.27, 4.77, 21.2], [-9.27, 0.76, 21.5], [-6.44, 3.0, 21.5], [-7.71, 6.77, 22.57], [-10.54, 4.53, 22.57], [-5.88, 1.0, 22.87], [-8.71, 2.76, 22.87], [-8.71, 6.53, 24.81], [-5.88, 4.77, 24.81], [-10.54, 0.76, 25.11], [-7.71, 3.0, 25.11], [-6.47, 6.79, 26.17], [-9.28, 4.53, 26.16], [-8.31, 1.0, 26.49], [-11.12, 2.76, 26.47], [-11.16, 6.54, 28.41], [-8.27, 4.78, 28.39], [-9.25, 0.64, 28.78], [-6.49, 3.0, 28.68], [-7.65, 6.67, 29.98], [-10.54, 4.47, 29.68], [-5.9, 1.14, 30.35], [-8.76, 2.75, 30.06], [-4.63, 6.36, 43.47], [-1.87, 6.37, 43.6], [-3.61, 3.83, 43.6], [-4.63, 2.59, 41.31], [-5.62, 5.13, 41.28], [-3.64, 0.06, 41.28], [-4.63, 6.36, 39.02], [-1.84, 6.39, 39.02], [-3.65, 3.81, 39.02], [-4.63, 2.61, 36.79], [-5.62, 5.13, 36.75], [-3.66, 0.03, 36.72], [-4.64, 6.28, 34.44], [-1.83, 6.37, 34.5], [-3.65, 3.74, 34.48], [-4.63, 2.31, 32.31], [-5.52, 4.94, 32.22], [-3.62, 7.36, 32.16], [-8.4, 1.34, 43.47], [-5.65, 1.35, 43.6], [-7.39, 6.34, 43.6], [-8.41, 5.1, 41.31], [-9.39, 0.11, 41.28], [-7.42, 2.57, 41.28], [-8.4, 1.34, 39.02], [-5.61, 1.37, 39.02], [-7.43, 6.32, 39.02], [-8.41, 5.1, 36.75], [-9.41, 0.1, 36.78], [-7.43, 2.56, 36.77], [-8.43, 1.33, 34.55], [-5.64, 1.3, 34.59], [-7.44, 6.33, 34.47], [-8.26, 5.27, 32.12], [-9.42, 0.23, 32.23], [-7.42, 2.59, 32.35], [-0.85, 3.85, 43.47], [-9.42, 3.86, 43.6], [-11.16, 1.32, 43.6], [-0.86, 0.08, 41.31], [-1.84, 2.62, 41.28], [-11.19, 5.08, 41.28], [-0.86, 3.85, 39.02], [-9.38, 3.88, 39.02], [-11.2, 1.3, 39.02], [-0.88, 0.07, 36.77], [-1.84, 2.63, 36.74], [-11.19, 5.05, 36.73], [-0.81, 3.84, 34.43], [-9.33, 3.93, 34.42], [-11.21, 1.29, 34.52], [-0.83, 0.05, 32.25], [-1.84, 2.56, 32.31], [-11.11, 5.06, 32.23]], "largest_force_eV_per_A": 0.012}, "notes_on_the_results": {"warnings": ["The comparison with measurements had no search of the whole zone, and took every spin–orbit shift from r²SCAN, so it doesn't test how the edges of ZnAs are found here."]}, "run_times": ["structure search with the learned potential PET-MAD and D3 (166 atoms): 198 s on 16 vCPUs (AMD EPYC).", "r²SCAN+rVV10 potentials and edges of a bulk crystal in our DFT code (16 atoms): 7 s on 16 vCPUs (AMD EPYC).", "HSE06 band edges of a bulk crystal in our DFT code (16 atoms): 13 s on 16 vCPUs (AMD EPYC).", "r²SCAN+rVV10 relaxation of a slab in our DFT code, 3 runs (54 to 166 atoms): 74 to 585 s each on 16 vCPUs (Intel Xeon).", "r²SCAN+rVV10 single point of a slab in our DFT code (166 atoms): 358 s on 60 vCPUs (AMD EPYC).", "r²SCAN+rVV10 single point of a slab in our DFT code, 2 runs (54 to 112 atoms): 58 to 299 s each on 16 vCPUs (Intel Xeon).", "HSE06 band edges of ZnAs, at listed points and over the zone, in our DFT code (16 atoms): 15 s on 16 vCPUs (AMD EPYC)."]}